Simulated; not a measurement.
{"formula": "WRe3Be8", "space_group": "P3m1", "property": "Bader charges", "method": {"name": "r²SCAN, with Bader's analysis of the density", "program": "our DFT code", "known_error": "In our tests on over 100 crystals, our DFT code's and VASP's mean charges of an element differed by 0.01 e in the median, and by about 0.3 e at most, in perchlorates, where our DFT code's match a calculation with all the electrons."}, "notes": ["Sites are numbered by element in the order of the structure's list, and are given only where an element's atoms differ by 0.05 e or more.", "A Bader charge is not an oxidation state: in a salt it's usually smaller, and in an alloy it also counts how the atoms share the space.", "Our own script averages the atoms' charges, and gives any maximum of the density on a bond between two like atoms of a non-metal or metalloid to those atoms.", "Electrons between the atoms, as in an electride, count as an atom's unless the density has a maximum there.", "The values leave out spin–orbit coupling."], "caution": "Some of these results are doubtful; see the notes after them.", "structure": {"cell": {"a": 4.373, "c": 7.156}, "sites": [["W", "1a", 0, 0, 0], ["Re", "1a", 0, 0, 0.3767], ["Re", "1b", "1/3", "2/3", 0.4998], ["Re", "1b", "1/3", "2/3", 0.8769], ["Be", "1c", "2/3", "1/3", 0.4401], ["Be", "1c", "2/3", "1/3", 0.9377], ["Be", "3d", 0.4972, 0.5028, 0.1907], ["Be", "3d", 0.836, 0.164, 0.6864]], "relaxed_in": "r²SCAN", "starting_structure": "a guess, made by putting other elements into another crystal's structure, and relaxing or resizing it with learned potentials"}, "values": {"mean_charges_e": {"W": -0.93, "Re": -2.7, "Be": null}, "charges_of_unlike_sites_e": {"Re1": -2.73, "Re2": -2.35, "Re3": -3.03}, "mean_basin_volumes_Å3": {"W": 19.0, "Re": 24.1, "Be": 2.6}, "electrons_outside_the_atoms_per_formula_unit": null}, "ground_state": {"method": "r²SCAN", "program": "our DFT code", "energy_above_hull_meV_per_atom": 0, "magnetic_order": "none"}, "notes_on_the_results": {"notes": ["The density has maxima away from the nuclei, whose 1.92 electrons per formula unit belong to no atom.", "Some are so faint that a small change of the density could remove them. Be has +1.37 e with them and about +1.13 without, so its charge is not settled.", "The basins leave out 6% of the cell, where the density is under 0.001 electrons per bohr³ or belongs to no atom."]}, "run_times": {"this_property": ["Our DFT code, r²SCAN single point with Bader charges (12 atoms, 847 k-points): 2.1 min on 4 vCPUs (AMD EPYC)."]}}